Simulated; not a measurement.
{"material": "P-4m2 InGaP₂(100) [zincblende (110)] on I4/mcm BaTe₂(112)", "family": "junctions of semiconductors and insulators", "design": {"substrate": "BaTe2", "film": "InGaP2", "fit": 1}, "method": "One abrupt interface between two stoichiometric slabs in vacuum, at 0 K, with the film strained to the substrate. Indices are on the axes of each space group's standard setting. Each crystal was relaxed beforehand in r²SCAN+rVV10 in VASP. The learned potential PET-MAD ranked its faces and endings, and with D3 chose the arrangement, and but for magnetic metals and some other magnets set the film's thinning and inner displacements and each slab's far face, which DFT holds as they are. r²SCAN+rVV10 in our DFT code (PAW, 480 eV, dipole correction) relaxed up to 6 Å on each side of the interface, and the same atoms of each slab alone, for up to three pairs of endings. The values are those of the pair with the highest work of separation less the cost of its two cuts, which is the potential's less what the bare slabs gain in DFT. Band edges are those of the unstrained bulk crystals in HSE06, plus any spin–orbit shift from r²SCAN in VASP, lined up by the atoms' potentials in each slab's middle, and followed to the interface along any field there.", "check_against_measurements": {"summary": "The valence offsets were compared with published measurements on 103 pairs, whatever face was measured, and the conduction offsets on 40, many of them derived from measured gaps. They were 0.91 and 0.93 eV off (root mean square). Half of the valence offsets were within 0.38 eV, but 19 missed by over 1 eV, and the worst by 3.9 eV. Sorted afterwards, those with a face that is said to be made neutral by a partly filled plane, or with a warning of a field, did no better than predicting no change, and those with a gap of over 6 eV were about 1.2 eV off. The work and the dipole are unchecked. About a fifth of the library was added after this comparison: most of its magnets, ordered alloys and semimetals, every crystal of over 24 atoms, and those with Pr, Nd or a noble gas.", "properties": {"valence offset": {"bar": "missed, with a mean error in a change of 0.92 eV, against a bar of 0.35 and 1.76 for predicting no change", "least_change_taken_as_resolved": "0.95 eV"}, "conduction offset": {"bar": "missed, with a mean error in a change of 0.70 eV, against a bar of 0.35 and 1.42 for predicting no change", "least_change_taken_as_resolved": "0.95 eV"}}}, "warnings": ["Under this face, InGaP₂'s ordered cell has planes with unlike shares of In and Ga, where a random alloy's are alike. So its bare levels and the values belong to this ordering and ending, and needn't be the alloy's.", "InGaP₂ is a small ordered cell, which stands for a crystal whose mixed atoms are usually disordered. Its gap and band edges may differ from a random one's by a few tenths of an eV.", "Nothing tests how far the two crystals would react in time, or whether this interface could be grown. Other faces, endings or oxygen contents can give very different values."], "caution": "Some of these results are doubtful; see the notes after them.", "substrate": {"formula": "BaTe2", "space_group": "I4/mcm", "lattice_lengths_A": [7.206, 7.206, 8.941], "face": "(112)", "cells_in_the_ending": 1, "outer_planes_before_relaxing": "Te, Ba₂Te₂ at 0.9 Å, Te at 1.8 Å", "on_the_relaxed_bare_face": "each element's outermost atom lies at a depth of 0.0 Å for Te and 1.0 Å for Ba", "hse06_gap_eV": 1.08, "r2scan_rvv10_gap_without_spin_orbit_coupling_eV": 0.75, "spin_orbit_coupling_included": true, "bare_ionisation_energy_eV": 4.09, "bare_electron_affinity_eV": 3.01}, "film": {"formula": "InGaP2", "space_group": "P-4m2", "lattice_lengths_A": [3.985, 3.985, 5.709], "face": "(100)", "cells_in_the_ending": 1, "outer_planes_before_relaxing": "InP, GaP at 2.0 Å", "on_the_relaxed_bare_face": "each element's outermost atom lies at a depth of 0.0 Å for P, 0.5 Å for In and 2.1 Å for Ga", "note": "The lattice lengths are the unstrained crystal's, and the bare levels the strained film's.", "hse06_gap_eV": 1.78, "r2scan_rvv10_gap_without_spin_orbit_coupling_eV": 1.39, "spin_orbit_coupling_included": true, "bare_ionisation_energy_eV": 5.42, "bare_electron_affinity_eV": 3.64}, "fit": "3 cells of InGaP₂(100) on 1 of BaTe₂(112), with [011] along [11-1], in 69.1 Å² and 114 atoms; the film is strained by +4.0% and −2.7% in the plane and +0.1% along its normal", "values": {"valence_offset_eV": -0.6, "conduction_offset_eV": 0.1, "work_of_separation_J_per_m2": 0.75, "shortest_distance_across_A": 2.53, "interface_dipole_eV": 0.72, "alignment": "between types I and II, as the two conduction edges are nearly level"}, "standard_errors": {}, "definitions": {"valence_offset_eV": "The film's valence edge less the substrate's.", "conduction_offset_eV": "The film's conduction edge less the substrate's.", "work_of_separation_J_per_m2": "The energy to part the interface into two relaxed slabs, with the film still strained.", "shortest_distance_across_A": "The shortest distance between an atom of the substrate and one of the film.", "interface_dipole_eV": "How far joining raises the film's levels against the substrate's, from where a common vacuum level puts them."}, "search": ["the learned potential PET-MAD, with D3's dispersion, relaxed 32 placings of 2 pairs of endings, and has a work of separation of 0.74 J/m² for this one", "BaTe₂ ends, before relaxing and in one cell of its face, in Te, Ba₂Te₂ at 0.9 Å, Te at 1.8 Å", "InGaP₂ ends, before relaxing and in one cell of its face, in InP, GaP at 2.0 Å", "InGaP₂'s indices are on its ordered cell's axes, and its (100) is the (110) face of its parent zincblende"], "other_endings": ["in the same DFT with InGaP₂ ending in GaP, InP at 2.0 Å, which ranks 0.12 J/m² behind: valence offset −0.66 eV, conduction offset +0.04 eV, dipole +1.02 eV and work of separation 0.63 J/m², with a bare ionisation energy of 5.77 eV for InGaP₂ and P–Te nearest across (its joined cell's furthest atom, of Te, moved 1.09 Å; less sure, for the start of a reaction or of mixing)"], "bonding": "shortest distance across 2.53 Å (P–Te, the film's atom first); contacts within 1.17 times their covalent radii and 0.7 Å of both atoms' shortest: P–Te 1.4 per nm² at 2.53 Å, In–Te 4.3 per nm² at 2.97–3.05 Å, P–Ba 2.9 per nm² at 3.09–3.25 Å", "structure": {"cell_A": [[6.779, 0.0, 0.0], [0.0, 10.191, 0.0], [0.0, 0.0, 60.48]], "symbols": "Te Ba Ba Te Te Te Te Ba Ba Te Te Te Te Ba Ba Te Te Te Te Ba Ba Te Te Te Te Ba Ba Te Te Te Te Ba Ba Te Te Te Te Ba Ba Te Te Te Ga P In P Ga P In P Ga P In P Ga P In P Ga P In P Ga P In P Ga P In P Ga P In P Ga P In P Ga P In P Ga P In P Ga P In P Ga P In P Ga P In P Ga P In P Ga P In P Ga P In P Ga P In P", "substrate_atoms": 42, "positions_from_the_learned_potential_A": [[5.68, 7.64, 7.12], [1.09, 10.14, 8.2], [1.09, 5.15, 8.19], [4.52, 1.15, 8.05], [4.52, 3.95, 8.05], [3.59, 7.65, 8.95], [1.75, 2.55, 10.5], [4.12, 5.08, 11.44], [4.13, 0.02, 11.44], [0.75, 6.25, 11.47], [0.75, 9.03, 11.47], [6.46, 2.55, 12.37], [4.73, 7.64, 13.89], [0.29, 0.0, 14.81], [0.29, 5.1, 14.81], [3.68, 1.15, 14.81], [3.68, 3.94, 14.81], [2.63, 7.64, 15.73], [0.9, 2.55, 17.25], [3.24, 5.1, 18.17], [3.24, 0.0, 18.17], [6.63, 6.25, 18.17], [6.63, 9.04, 18.17], [5.58, 2.55, 19.09], [3.85, 7.64, 20.61], [6.19, 0.0, 21.53], [6.19, 5.1, 21.53], [2.8, 1.15, 21.53], [2.8, 3.94, 21.53], [1.75, 7.64, 22.45], [0.02, 2.55, 23.97], [2.46, 5.22, 24.89], [2.25, 10.07, 24.93], [5.87, 6.28, 24.81], [5.69, 9.05, 24.87], [4.57, 2.56, 25.67], [3.12, 7.38, 27.6], [4.77, 0.11, 28.11], [5.54, 4.95, 28.09], [1.27, 1.26, 28.64], [2.15, 3.98, 28.38], [0.01, 7.82, 29.53], [5.01, 4.9, 52.67], [3.04, 3.78, 53.36], [1.94, 4.7, 51.22], [6.35, 3.86, 51.05], [5.29, 4.69, 49.07], [3.11, 3.73, 49.14], [1.94, 4.71, 47.11], [6.34, 3.88, 47.11], [5.3, 4.67, 45.11], [3.13, 3.71, 45.12], [1.94, 4.71, 43.12], [6.34, 3.88, 43.12], [5.3, 4.67, 41.13], [3.13, 3.71, 41.13], [1.94, 4.71, 39.13], [6.34, 3.88, 39.13], [5.3, 4.67, 37.14], [3.13, 3.71, 37.14], [1.93, 4.68, 35.12], [6.33, 3.87, 35.16], [5.29, 4.64, 33.17], [3.11, 3.7, 33.08], [1.75, 4.73, 31.2], [6.17, 3.94, 31.14], [0.5, 8.29, 52.67], [5.3, 7.18, 53.36], [4.2, 8.09, 51.22], [1.83, 7.26, 51.05], [0.77, 8.08, 49.07], [5.37, 7.13, 49.14], [4.2, 8.11, 47.11], [1.82, 7.28, 47.11], [0.78, 8.07, 45.11], [5.39, 7.11, 45.12], [4.2, 8.11, 43.12], [1.82, 7.28, 43.12], [0.78, 8.07, 41.13], [5.39, 7.11, 41.13], [4.2, 8.11, 39.13], [1.82, 7.28, 39.13], [0.78, 8.07, 37.14], [5.39, 7.11, 37.14], [4.18, 8.13, 35.16], [1.82, 7.25, 35.18], [0.75, 8.06, 33.23], [5.35, 7.08, 33.18], [4.32, 8.24, 31.17], [1.83, 7.31, 31.24], [2.76, 1.5, 52.67], [0.78, 0.38, 53.36], [6.46, 1.3, 51.22], [4.09, 0.47, 51.05], [3.03, 1.29, 49.07], [0.85, 0.34, 49.14], [6.46, 1.31, 47.11], [4.08, 0.48, 47.11], [3.04, 1.27, 45.11], [0.87, 0.31, 45.12], [6.46, 1.31, 43.12], [4.08, 0.48, 43.12], [3.04, 1.27, 41.13], [0.87, 0.31, 41.13], [6.46, 1.31, 39.13], [4.08, 0.48, 39.13], [3.04, 1.27, 37.14], [0.87, 0.31, 37.14], [6.5, 1.3, 35.12], [4.12, 0.49, 35.17], [3.13, 1.25, 33.14], [0.96, 0.3, 33.12], [6.52, 1.45, 31.25], [4.15, 0.57, 31.12]], "relaxed_positions_A": [[5.68, 7.64, 7.12], [1.09, 10.14, 8.2], [1.09, 5.15, 8.19], [4.52, 1.15, 8.05], [4.52, 3.95, 8.05], [3.59, 7.65, 8.95], [1.75, 2.55, 10.5], [4.12, 5.08, 11.44], [4.13, 0.02, 11.44], [0.75, 6.25, 11.47], [0.75, 9.03, 11.47], [6.46, 2.55, 12.37], [4.73, 7.64, 13.89], [0.29, 0.0, 14.81], [0.29, 5.1, 14.81], [3.68, 1.15, 14.81], [3.68, 3.94, 14.81], [2.63, 7.64, 15.73], [0.9, 2.55, 17.25], [3.24, 5.1, 18.17], [3.24, 0.0, 18.17], [6.63, 6.25, 18.17], [6.63, 9.04, 18.17], [5.58, 2.55, 19.09], [3.85, 7.64, 20.61], [6.19, 0.0, 21.53], [6.19, 5.1, 21.53], [2.8, 1.15, 21.53], [2.8, 3.94, 21.53], [1.75, 7.64, 22.45], [0.02, 2.55, 23.97], [2.45, 5.22, 24.89], [2.24, 10.06, 24.96], [5.87, 6.29, 24.79], [5.68, 9.07, 24.86], [4.56, 2.57, 25.66], [3.14, 7.37, 27.56], [4.74, 0.13, 28.13], [5.55, 4.95, 28.11], [1.25, 1.29, 28.61], [2.16, 4.01, 28.36], [0.05, 7.84, 29.54], [5.01, 4.89, 52.68], [3.03, 3.77, 53.37], [1.93, 4.69, 51.23], [6.34, 3.86, 51.06], [5.29, 4.68, 49.09], [3.1, 3.73, 49.15], [1.93, 4.7, 47.13], [6.34, 3.88, 47.12], [5.3, 4.66, 45.13], [3.12, 3.71, 45.13], [1.93, 4.7, 43.14], [6.34, 3.88, 43.14], [5.3, 4.66, 41.14], [3.12, 3.71, 41.14], [1.93, 4.7, 39.15], [6.34, 3.88, 39.15], [5.3, 4.66, 37.15], [3.12, 3.71, 37.15], [1.93, 4.68, 35.13], [6.33, 3.86, 35.17], [5.29, 4.64, 33.19], [3.11, 3.69, 33.1], [1.75, 4.72, 31.21], [6.16, 3.95, 31.14], [0.49, 8.29, 52.68], [5.29, 7.17, 53.37], [4.19, 8.09, 51.23], [1.83, 7.26, 51.06], [0.77, 8.08, 49.09], [5.36, 7.12, 49.15], [4.19, 8.1, 47.13], [1.82, 7.27, 47.12], [0.78, 8.06, 45.13], [5.38, 7.1, 45.13], [4.19, 8.1, 43.14], [1.82, 7.27, 43.14], [0.78, 8.06, 41.14], [5.38, 7.1, 41.14], [4.19, 8.1, 39.15], [1.82, 7.27, 39.15], [0.78, 8.06, 37.15], [5.38, 7.1, 37.15], [4.18, 8.12, 35.18], [1.82, 7.25, 35.18], [0.75, 8.05, 33.23], [5.34, 7.08, 33.2], [4.34, 8.24, 31.18], [1.84, 7.29, 31.24], [2.75, 1.49, 52.68], [0.78, 0.38, 53.37], [6.45, 1.29, 51.23], [4.09, 0.46, 51.06], [3.03, 1.28, 49.09], [0.84, 0.33, 49.15], [6.45, 1.31, 47.13], [4.08, 0.48, 47.12], [3.04, 1.27, 45.13], [0.87, 0.31, 45.13], [6.45, 1.31, 43.14], [4.08, 0.48, 43.14], [3.04, 1.27, 41.14], [0.87, 0.31, 41.14], [6.45, 1.31, 39.15], [4.08, 0.48, 39.15], [3.04, 1.27, 37.15], [0.87, 0.31, 37.15], [6.5, 1.3, 35.12], [4.11, 0.49, 35.18], [3.13, 1.24, 33.15], [0.95, 0.29, 33.12], [6.5, 1.45, 31.25], [4.12, 0.57, 31.12]], "largest_force_eV_per_A": 0.03}, "notes_on_the_results": {"warnings": ["The crystals have begun to react or mix, and the values include that. These atoms have lost at least half of their shortest bonds to their own crystal, and are bonded to the other: 1 Te of BaTe₂ (from Te to P)."]}, "run_times": ["structure search with the learned potential PET-MAD and D3 (114 atoms): 183 s on 16 vCPUs (Intel Xeon).", "r²SCAN+rVV10 potentials and edges of a bulk crystal in our DFT code, 2 runs (4 to 6 atoms): 5 to 13 s each on 16 vCPUs (AMD EPYC, Intel Xeon).", "HSE06 band edges of a bulk crystal in our DFT code, 2 runs (4 to 6 atoms): 8 to 25 s each on 16 vCPUs (AMD EPYC).", "r²SCAN+rVV10 relaxation of a slab in our DFT code, 5 runs (42 to 114 atoms): 58 to 540 s each on 16 vCPUs (AMD EPYC, Intel Xeon).", "r²SCAN+rVV10 single point of a slab in our DFT code, 5 runs (42 to 114 atoms): 27 to 279 s each on 16 vCPUs (AMD EPYC, Intel Xeon)."]}